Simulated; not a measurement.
{"series": "Pairs of Ca on a site of Zr with a defect on a site of O in monoclinic ZrO2, at the charge -2", "what_changes": "the partner", "about": "These values are gathered from the members' own records, and the series may have further members that aren't given here. A pair of members is compared in the methods that have both. The methods disagree on it if two put it in opposite orders, each by more than any stated margin, and it's otherwise too close to tell if one is within that margin. Signs are counted likewise. A percentage is null where the mean size is within the margin. Agreement between methods doesn't show that they're right.", "quantities": [{"quantity": "the relaxation volume with the Fermi level tied to the valence band's edge, in Å³", "methods_and_checks": ["Plane-wave PAW DFT, from supercells' stresses, with each method on its own lattice. Against measurements, and as a share of their mean size, HSE06 missed the volumes of 12 dopants in Si, Ge, GaAs and diamond by 20% on average, the pressure shifts of 16 levels in Si, Ge, GaAs and InP by 19%, and the traceless dipoles of 6 defects in Si and diamond by 26%, with every clear sign right. Most of those levels' shifts are largely the band's own. No other host was checked, and so no oxide or nitride."], "members": [{"member": "Cl on a site of O", "HSE06": 12.9, "DD-r²SCAN": 13.6, "r²SCAN": 13.3}, {"member": "a vacancy of O", "HSE06": 5.9, "DD-r²SCAN": 8.4, "r²SCAN": 8.0}], "agreement": {"margin": 0.7, "all methods": {"on_each_member's_sign": {"agree": 2, "disagree": 0}, "on_each_pair's_order": {"agree": 1, "disagree": 0}}, "DD-r²SCAN against HSE06": {"on_each_member's_sign": {"agree": 2, "disagree": 0}, "on_each_pair's_order": {"agree": 1, "disagree": 0}, "mean_difference": 1.6, "mean_absolute_difference_as_percent_of_the_mean_size": 17.0, "mean_absolute_difference_in_changes_between_members_as_percent_of_their_mean_size": 25.7}, "r²SCAN against HSE06": {"on_each_member's_sign": {"agree": 2, "disagree": 0}, "on_each_pair's_order": {"agree": 1, "disagree": 0}, "mean_difference": 1.25, "mean_absolute_difference_as_percent_of_the_mean_size": 13.3, "mean_absolute_difference_in_changes_between_members_as_percent_of_their_mean_size": 24.3}}}]}